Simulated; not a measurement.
{"series": "Paramagnetic pairs with Fe on a site of Ga in β-Ga₂O₃, at the charge -1", "what_changes": "its partner (a small v is a vacancy)", "about": "These values are gathered from the members' own records, and the series may have further members that aren't given here. A pair of members is compared in the methods that have both. The methods disagree on it if two put it in opposite orders, each by more than any stated margin, and it's otherwise too close to tell if one is within that margin. Signs are counted likewise. A percentage is null where the mean size is within the margin. Agreement between methods doesn't show that they're right.", "quantities": [{"quantity": "the principal hyperfine coupling of ⁶⁹Ga, for the shell and along the axis where it's largest in HSE06, in MHz", "methods_and_checks": ["These are calculated by DFT in VASP, in HSE06, a dielectric-dependent PBE0, r²SCAN and PBEsol, all at HSE06's static structure, with no spin–orbit coupling. Even in the hybrids, a small isotropic part can be off by tens of per cent or more for that reason, as each record's tests on radicals show. Each cell has one k-point. For the same spin density a coupling goes as 1/S. Against measured couplings, HSE06's median error in size was 7% for nuclei other than transition-metal guests' own, which passed our check, and 39% for those, which missed it: d³ and d⁵ ions were too small, and the d⁷ and d⁸ ions of Co, Ni and Cu too large."], "members": [{"member": "Be_Ga, S = 5/2", "note": "on site 1 of Ga's 2 kinds (4 O at a mean 1.84 Å in the crystal) and site 2 of Ga's 2 kinds (6 O at a mean 2.00 Å in the crystal)", "HSE06": 6.66, "DD-PBE0": 6.57, "r²SCAN": 8.17, "PBEsol": 11.7}, {"member": "C_O, S = 2", "note": "on site 2 of Ga's 2 kinds (6 O at a mean 2.00 Å in the crystal) and site 3 of O's 3 kinds (3 Ga at a mean 1.87 Å in the crystal); has opposed spins", "HSE06": 88.7}, {"member": "Ca_Ga, S = 5/2", "note": "on site 2 of Ga's 2 kinds (6 O at a mean 2.00 Å in the crystal) and site 2 of Ga's 2 kinds (6 O at a mean 2.00 Å in the crystal)", "HSE06": 14.9, "r²SCAN": 18.3, "PBEsol": 22.7}, {"member": "In_Ga, S = 2", "note": "on site 2 of Ga's 2 kinds (6 O at a mean 2.00 Å in the crystal) and site 2 of Ga's 2 kinds (6 O at a mean 2.00 Å in the crystal). In PBEsol this coupling differs between the one k-point and a mesh by 20% of the larger. In r²SCAN its spin has another shape than in HSE06, and is probably another state's.", "HSE06": 10.4, "DD-PBE0": 10.1, "r²SCAN": -13.4, "PBEsol": 11.4}, {"member": "Li_Ga, S = 2", "note": "on site 1 of Ga's 2 kinds (4 O at a mean 1.84 Å in the crystal) and site 2 of Ga's 2 kinds (6 O at a mean 2.00 Å in the crystal)", "HSE06": 17.0, "DD-PBE0": 17.1, "r²SCAN": 19.2, "PBEsol": 23.6}, {"member": "Mg_Ga, S = 5/2", "note": "on site 2 of Ga's 2 kinds (6 O at a mean 2.00 Å in the crystal) and site 2 of Ga's 2 kinds (6 O at a mean 2.00 Å in the crystal)", "HSE06": 11.8, "DD-PBE0": 11.6, "r²SCAN": 14.3, "PBEsol": 18.5}, {"member": "S_O, S = 2", "note": "on site 1 of O's 3 kinds (3 Ga at a mean 1.91 Å in the crystal) and site 2 of Ga's 2 kinds (6 O at a mean 2.00 Å in the crystal). In PBEsol this coupling differs between the one k-point and a mesh by 17% of the larger.", "HSE06": 11.4, "DD-PBE0": 11.1, "r²SCAN": 15.3, "PBEsol": 16.1}, {"member": "Zn_Ga, S = 5/2", "note": "on site 1 of Ga's 2 kinds (4 O at a mean 1.84 Å in the crystal) and site 2 of Ga's 2 kinds (6 O at a mean 2.00 Å in the crystal)", "HSE06": 9.25, "DD-PBE0": 9.08, "r²SCAN": 11.6, "PBEsol": 15.8}]}, {"quantity": "the principal hyperfine coupling of ¹⁷O, for the shell and along the axis where it's largest in HSE06, in MHz", "methods_and_checks": ["These are calculated by DFT in VASP, in HSE06, a dielectric-dependent PBE0, r²SCAN and PBEsol, all at HSE06's static structure, with no spin–orbit coupling. Even in the hybrids, a small isotropic part can be off by tens of per cent or more for that reason, as each record's tests on radicals show. Each cell has one k-point. For the same spin density a coupling goes as 1/S. Against measured couplings, HSE06's median error in size was 7% for nuclei other than transition-metal guests' own, which passed our check, and 39% for those, which missed it: d³ and d⁵ ions were too small, and the d⁷ and d⁸ ions of Co, Ni and Cu too large."], "members": [{"member": "Be_Ga, S = 5/2", "note": "on site 1 of Ga's 2 kinds (4 O at a mean 1.84 Å in the crystal) and site 2 of Ga's 2 kinds (6 O at a mean 2.00 Å in the crystal)", "HSE06": -20.2, "DD-PBE0": -20.1, "r²SCAN": -22.3, "PBEsol": -20.9}, {"member": "C_O, S = 2", "note": "on site 2 of Ga's 2 kinds (6 O at a mean 2.00 Å in the crystal) and site 3 of O's 3 kinds (3 Ga at a mean 1.87 Å in the crystal); has opposed spins", "HSE06": -21.4}, {"member": "Ca_Ga, S = 5/2", "note": "on site 2 of Ga's 2 kinds (6 O at a mean 2.00 Å in the crystal) and site 2 of Ga's 2 kinds (6 O at a mean 2.00 Å in the crystal)", "HSE06": -19.5, "DD-PBE0": -19.4, "r²SCAN": -21.7, "PBEsol": -20.3}, {"member": "In_Ga, S = 2", "note": "on site 2 of Ga's 2 kinds (6 O at a mean 2.00 Å in the crystal) and site 2 of Ga's 2 kinds (6 O at a mean 2.00 Å in the crystal). In r²SCAN its spin has another shape than in HSE06, and is probably another state's.", "HSE06": -15.9, "DD-PBE0": -15.8, "r²SCAN": -18.3, "PBEsol": -18.5}, {"member": "Li_Ga, S = 2", "note": "on site 1 of Ga's 2 kinds (4 O at a mean 1.84 Å in the crystal) and site 2 of Ga's 2 kinds (6 O at a mean 2.00 Å in the crystal)", "HSE06": -26.4, "DD-PBE0": -26.9, "r²SCAN": -25.5, "PBEsol": -19.4}, {"member": "Mg_Ga, S = 5/2", "note": "on site 2 of Ga's 2 kinds (6 O at a mean 2.00 Å in the crystal) and site 2 of Ga's 2 kinds (6 O at a mean 2.00 Å in the crystal)", "HSE06": -19.7, "DD-PBE0": -19.6, "r²SCAN": -21.9, "PBEsol": -20.3}, {"member": "S_O, S = 2", "note": "on site 1 of O's 3 kinds (3 Ga at a mean 1.91 Å in the crystal) and site 2 of Ga's 2 kinds (6 O at a mean 2.00 Å in the crystal)", "HSE06": -16.8, "DD-PBE0": -16.7, "r²SCAN": -19.0, "PBEsol": -18.7}, {"member": "Zn_Ga, S = 5/2", "note": "on site 1 of Ga's 2 kinds (4 O at a mean 1.84 Å in the crystal) and site 2 of Ga's 2 kinds (6 O at a mean 2.00 Å in the crystal)", "HSE06": -19.7, "DD-PBE0": -19.6, "r²SCAN": -21.9, "PBEsol": -20.4}]}]}